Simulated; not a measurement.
{"material": "P2₁/c ZrO₂(110) on P4₂/mnm GeO₂(100)", "family": "junctions of semiconductors and insulators", "design": {"substrate": "GeO2", "film": "ZrO2", "fit": 1}, "method": "One abrupt interface between two stoichiometric slabs in vacuum, at 0 K, with the film strained to the substrate. Indices are on the axes of each space group's standard setting. Each crystal was relaxed beforehand in r²SCAN+rVV10 in VASP. The learned potential PET-MAD ranked its faces and endings, and with D3 chose the arrangement, and but for magnetic metals and some other magnets set the film's thinning and inner displacements and each slab's far face, which DFT holds as they are. r²SCAN+rVV10 in our DFT code (PAW, 480 eV, dipole correction) relaxed up to 6 Å on each side of the interface, and the same atoms of each slab alone, for up to three pairs of endings. The values are those of the pair with the highest work of separation less the cost of its two cuts, which is the potential's less what the bare slabs gain in DFT. Band edges are those of the unstrained bulk crystals in HSE06, plus any spin–orbit shift from r²SCAN in VASP, lined up by the atoms' potentials in each slab's middle, and followed to the interface along any field there.", "check_against_measurements": {"summary": "The valence offsets were compared with published measurements on 103 pairs, whatever face was measured, and the conduction offsets on 40, many of them derived from measured gaps. They were 0.91 and 0.93 eV off (root mean square). Half of the valence offsets were within 0.38 eV, but 19 missed by over 1 eV, and the worst by 3.9 eV. Sorted afterwards, those with a face that is said to be made neutral by a partly filled plane, or with a warning of a field, did no better than predicting no change, and those with a gap of over 6 eV were about 1.2 eV off. The work and the dipole are unchecked. About a fifth of the library was added after this comparison: most of its magnets, ordered alloys and semimetals, every crystal of over 24 atoms, and those with Pr, Nd or a noble gas.", "properties": {"valence offset": {"bar": "missed, with a mean error in a change of 0.92 eV, against a bar of 0.35 and 1.76 for predicting no change", "least_change_taken_as_resolved": "0.95 eV"}, "conduction offset": {"bar": "missed, with a mean error in a change of 0.70 eV, against a bar of 0.35 and 1.42 for predicting no change", "least_change_taken_as_resolved": "0.95 eV"}}}, "warnings": ["Nothing tests how far the two crystals would react in time, or whether this interface could be grown. Other faces, endings or oxygen contents can give very different values."], "substrate": {"formula": "GeO2", "space_group": "P4_2/mnm", "lattice_lengths_A": [4.4, 4.4, 2.875], "face": "(100)", "cells_in_the_ending": 1, "outer_planes_before_relaxing": "O, Ge at 0.9 Å, O at 1.7 Å, O at 2.2 Å", "on_the_relaxed_bare_face": "each element's outermost atom lies at a depth of 0.0 Å for O and 1.0 Å for Ge", "hse06_gap_eV": 3.75, "r2scan_rvv10_gap_without_spin_orbit_coupling_eV": 2.51, "spin_orbit_coupling_included": true, "bare_ionisation_energy_eV": 9.57, "bare_electron_affinity_eV": 5.82}, "film": {"formula": "ZrO2", "space_group": "P2_1/c", "lattice_lengths_A": [5.141, 5.22, 5.318], "face": "(110)", "cells_in_the_ending": 1, "outer_planes_before_relaxing": "ZrO₃, Zr at 0.5 Å, O at 0.8 Å, O at 1.5 Å", "on_the_relaxed_bare_face": "each element's outermost atom lies at a depth of 0.0 Å for O and 0.4 Å for Zr", "note": "The lattice lengths are the unstrained crystal's, and the bare levels the strained film's.", "hse06_gap_eV": 5.2, "r2scan_rvv10_gap_without_spin_orbit_coupling_eV": 4.13, "spin_orbit_coupling_included": true, "bare_ionisation_energy_eV": 6.91, "bare_electron_affinity_eV": 1.71}, "fit": "1 cell of ZrO₂(110) on 3 of GeO₂(100), with [001] along [01-1], in 37.9 Å² and 132 atoms; the film is strained by +1.0% and −2.9% in the plane and +0.6% along its normal", "values": {"valence_offset_eV": 0.78, "conduction_offset_eV": 2.23, "work_of_separation_J_per_m2": 0.95, "shortest_distance_across_A": 1.82, "interface_dipole_eV": -1.88, "alignment": "staggered (type II), with the lower conduction edge in GeO₂ and the higher valence edge in ZrO₂"}, "standard_errors": {}, "definitions": {"valence_offset_eV": "The film's valence edge less the substrate's.", "conduction_offset_eV": "The film's conduction edge less the substrate's.", "work_of_separation_J_per_m2": "The energy to part the interface into two relaxed slabs, with the film still strained.", "shortest_distance_across_A": "The shortest distance between an atom of the substrate and one of the film.", "interface_dipole_eV": "How far joining raises the film's levels against the substrate's, from where a common vacuum level puts them."}, "search": ["the learned potential PET-MAD, with D3's dispersion, relaxed 32 placings, and has a work of separation of 0.78 J/m² for this one", "GeO₂ ends, before relaxing and in one cell of its face, in O, Ge at 0.9 Å, O at 1.7 Å, O at 2.2 Å", "ZrO₂ ends, before relaxing and in one cell of its face, in ZrO₃, Zr at 0.5 Å, O at 0.8 Å, O at 1.5 Å"], "other_endings": [], "bonding": "shortest distance across 1.82 Å (O–Ge, the film's atom first); contacts within 1.17 times their covalent radii and 0.7 Å of both atoms' shortest: O–Ge 2.6 per nm² at 1.82 Å, Zr–O 5.3 per nm² at 2.16–2.37 Å", "structure": {"cell_A": [[2.875, 4.4, 0.0], [-5.751, 4.4, 0.0], [0.0, 0.0, 50.4]], "symbols": "O Ge O O Ge O O Ge O O Ge O O Ge O O Ge O O Ge O O Ge O O Ge O O Ge O O Ge O O Ge O O Ge O O Ge O O Ge O O Ge O O Ge O O Ge O O Ge O O Ge O O Ge O O Ge O O Ge O O Ge O O O O Zr Zr O O Zr Zr O O O O O O Zr Zr O O Zr Zr O O O O O O Zr Zr O O Zr Zr O O O O O O Zr Zr O O Zr Zr O O O O O O Zr Zr O O Zr Zr O O O", "substrate_atoms": 72, "positions_from_the_learned_potential_A": [[-2.88, 6.0, 7.24], [-1.44, 6.52, 8.21], [-2.88, 7.6, 8.98], [-1.44, 5.32, 9.59], [-2.88, 4.4, 10.41], [-4.31, 3.54, 11.25], [-2.88, 5.74, 11.76], [-1.44, 6.6, 12.61], [-2.88, 7.46, 13.47], [-1.44, 5.26, 13.96], [-2.88, 4.4, 14.81], [-4.31, 3.54, 15.67], [-2.88, 5.74, 16.15], [-1.44, 6.6, 17.01], [-2.88, 7.46, 17.87], [-1.44, 5.26, 18.35], [-2.88, 4.4, 19.21], [-4.31, 3.55, 20.08], [-2.89, 5.74, 20.58], [-1.44, 6.61, 21.39], [-2.89, 7.53, 22.21], [-1.44, 5.37, 22.76], [-2.9, 4.38, 23.57], [-4.27, 3.57, 24.39], [-0.0, 1.6, 7.24], [-4.31, 6.52, 8.21], [0.0, 3.2, 8.98], [-4.31, 5.32, 9.59], [0.0, 0.0, 10.41], [1.44, 3.54, 11.25], [-0.0, 1.34, 11.76], [1.44, 2.2, 12.61], [-0.0, 3.06, 13.47], [-4.31, 5.26, 13.96], [0.0, 0.0, 14.81], [1.44, 3.54, 15.67], [0.0, 1.34, 16.15], [1.44, 2.2, 17.01], [-0.0, 3.06, 17.87], [-4.31, 5.26, 18.35], [0.0, 0.0, 19.21], [1.43, 3.55, 20.09], [-0.0, 1.33, 20.63], [1.44, 2.22, 21.42], [-0.02, 3.11, 22.3], [-4.32, 5.44, 22.91], [-2.86, 8.67, 23.64], [1.43, 3.67, 24.57], [-0.0, 6.0, 7.24], [-1.44, 2.12, 8.21], [-2.88, 3.2, 8.98], [1.44, 5.32, 9.59], [0.0, 4.4, 10.41], [-1.44, 3.54, 11.25], [-0.0, 5.74, 11.76], [-1.44, 2.2, 12.61], [-2.88, 3.06, 13.47], [1.44, 5.26, 13.96], [0.0, 4.4, 14.81], [-1.44, 3.54, 15.67], [-0.0, 5.74, 16.15], [-1.44, 2.2, 17.01], [-2.88, 3.06, 17.87], [1.44, 5.26, 18.35], [0.0, 4.4, 19.21], [-1.43, 3.55, 20.08], [0.02, 5.74, 20.59], [-1.44, 2.22, 21.42], [-2.84, 3.11, 22.25], [1.44, 5.4, 22.93], [0.01, 4.38, 23.61], [-1.45, 4.16, 24.74], [-0.61, 0.6, 43.16], [0.99, 2.83, 43.1], [-3.65, 3.65, 43.02], [0.19, 4.7, 42.8], [-2.68, 7.44, 42.67], [-1.7, 5.59, 42.87], [-0.97, 3.46, 41.65], [0.05, 1.71, 41.51], [-2.81, 4.33, 41.38], [0.83, 5.43, 41.13], [-3.55, 6.27, 41.06], [-5.08, 4.09, 40.94], [-3.1, 3.15, 39.58], [-1.56, 5.28, 39.5], [-0.36, 1.95, 39.42], [-2.42, 7.19, 39.27], [0.52, 5.52, 39.08], [1.61, 3.83, 38.79], [-3.65, 5.83, 38.16], [-2.52, 4.2, 37.76], [0.43, 2.48, 37.59], [-1.62, 7.66, 37.46], [-0.42, 4.42, 37.37], [-1.8, 2.17, 37.32], [0.11, 1.21, 35.91], [1.61, 3.35, 35.87], [-2.94, 4.51, 35.77], [0.77, 5.3, 35.64], [-2.04, 7.98, 35.47], [-0.91, 6.34, 35.08], [-0.47, 3.92, 34.5], [0.67, 2.29, 34.1], [-2.14, 4.97, 33.93], [-1.3, 1.35, 33.8], [-2.98, 6.92, 33.71], [-4.36, 4.66, 33.66], [-2.45, 3.7, 32.25], [-0.95, 5.84, 32.2], [0.24, 2.6, 32.11], [-1.8, 7.79, 31.98], [-1.73, 1.67, 31.81], [2.28, 4.43, 31.42], [-3.02, 6.4, 30.86], [-1.89, 4.75, 30.48], [1.06, 3.08, 30.27], [-3.87, 3.83, 30.15], [0.19, 5.0, 30.08], [-1.14, 2.72, 30.0], [0.82, 1.77, 28.63], [2.2, 3.96, 28.58], [-2.25, 4.95, 28.49], [-1.42, 1.49, 28.18], [-4.29, 4.14, 28.08], [-3.16, 2.47, 27.76], [0.22, 4.53, 26.99], [1.3, 2.8, 26.84], [-1.58, 5.53, 26.75], [-0.49, 1.86, 26.46], [-2.4, 7.4, 26.61], [-3.61, 5.23, 26.38]], "relaxed_positions_A": [[-2.88, 6.0, 7.24], [-1.44, 6.52, 8.21], [-2.88, 7.6, 8.98], [-1.44, 5.32, 9.59], [-2.88, 4.4, 10.41], [-4.31, 3.54, 11.25], [-2.88, 5.74, 11.76], [-1.44, 6.6, 12.61], [-2.88, 7.46, 13.47], [-1.44, 5.26, 13.96], [-2.88, 4.4, 14.81], [-4.31, 3.54, 15.67], [-2.88, 5.74, 16.15], [-1.44, 6.6, 17.01], [-2.88, 7.46, 17.87], [-1.44, 5.26, 18.35], [-2.88, 4.4, 19.21], [-4.31, 3.54, 20.06], [-2.86, 5.73, 20.57], [-1.41, 6.63, 21.44], [-2.9, 7.51, 22.17], [-1.44, 5.37, 22.81], [-2.91, 4.5, 23.85], [-4.31, 3.46, 24.35], [-0.0, 1.6, 7.24], [-4.31, 6.52, 8.21], [0.0, 3.2, 8.98], [-4.31, 5.32, 9.59], [0.0, 0.0, 10.41], [1.44, 3.54, 11.25], [-0.0, 1.34, 11.76], [1.44, 2.2, 12.61], [0.0, 3.06, 13.47], [-4.31, 5.26, 13.96], [0.0, 0.0, 14.81], [1.44, 3.54, 15.67], [0.0, 1.34, 16.15], [1.44, 2.2, 17.01], [0.0, 3.06, 17.87], [-4.31, 5.26, 18.35], [0.0, 0.0, 19.21], [1.43, 3.53, 20.04], [-0.02, 1.33, 20.58], [1.44, 2.16, 21.38], [0.0, 3.1, 22.21], [-4.35, 5.4, 22.87], [-2.82, 8.67, 23.55], [1.46, 3.66, 24.45], [-0.0, 6.0, 7.24], [-1.44, 2.12, 8.21], [-2.88, 3.2, 8.98], [1.44, 5.32, 9.59], [0.0, 4.4, 10.41], [-1.44, 3.54, 11.25], [-0.0, 5.74, 11.76], [-1.44, 2.2, 12.61], [-2.88, 3.06, 13.47], [1.44, 5.26, 13.96], [0.0, 4.4, 14.81], [-1.44, 3.54, 15.67], [0.0, 5.74, 16.15], [-1.44, 2.2, 17.01], [-2.88, 3.06, 17.87], [1.44, 5.26, 18.35], [0.0, 4.4, 19.21], [-1.43, 3.54, 20.04], [0.0, 5.73, 20.58], [-1.46, 2.24, 21.42], [-2.84, 3.14, 22.27], [1.46, 5.39, 22.87], [0.02, 4.36, 23.48], [-1.24, 3.98, 24.71], [-0.45, 0.56, 42.95], [1.16, 2.8, 42.88], [-3.48, 3.62, 42.8], [0.36, 4.67, 42.58], [-2.51, 7.4, 42.45], [-1.53, 5.56, 42.66], [-0.8, 3.43, 41.44], [0.21, 1.67, 41.29], [-2.64, 4.29, 41.16], [1.0, 5.4, 40.91], [-3.38, 6.23, 40.84], [-4.92, 4.05, 40.73], [-2.93, 3.11, 39.36], [-1.39, 5.24, 39.29], [-0.19, 1.92, 39.2], [-2.26, 7.15, 39.05], [0.69, 5.48, 38.86], [1.78, 3.79, 38.57], [-3.49, 5.8, 37.94], [-2.35, 4.16, 37.55], [0.59, 2.44, 37.38], [-1.45, 7.63, 37.25], [-0.25, 4.39, 37.15], [-1.63, 2.14, 37.11], [0.28, 1.17, 35.69], [1.78, 3.31, 35.65], [-2.78, 4.48, 35.56], [0.94, 5.26, 35.42], [-1.87, 7.94, 35.25], [-0.74, 6.31, 34.86], [-0.3, 3.89, 34.28], [0.84, 2.25, 33.89], [-1.97, 4.93, 33.71], [-1.14, 1.32, 33.58], [-2.81, 6.88, 33.49], [-4.19, 4.63, 33.45], [-2.28, 3.66, 32.03], [-0.78, 5.81, 31.99], [0.41, 2.57, 31.89], [-1.63, 7.75, 31.76], [-1.56, 1.64, 31.59], [2.45, 4.4, 31.2], [-2.87, 6.33, 30.61], [-1.69, 4.73, 30.24], [1.24, 3.05, 30.03], [-3.65, 3.66, 29.91], [0.33, 5.02, 29.83], [-0.94, 2.7, 29.73], [1.1, 1.76, 28.32], [2.44, 4.07, 28.6], [-2.15, 4.95, 28.17], [-1.2, 1.46, 27.98], [-4.15, 4.07, 28.04], [-2.85, 2.52, 27.31], [0.39, 4.41, 26.93], [1.41, 2.74, 26.41], [-1.31, 5.54, 26.49], [-0.16, 1.52, 26.2], [-2.32, 7.32, 26.73], [-3.11, 5.52, 25.35]], "largest_force_eV_per_A": 0.039}, "run_times": ["structure search with the learned potential PET-MAD and D3 (132 atoms): 424 s on 16 vCPUs (AMD EPYC).", "r²SCAN+rVV10 potentials and edges of a bulk crystal in our DFT code, 2 runs (6 to 12 atoms): 4 to 6 s each on 16 vCPUs (AMD EPYC).", "HSE06 band edges of a bulk crystal in our DFT code, 2 runs (6 to 12 atoms): 5 to 7 s each on 16 vCPUs (AMD EPYC).", "r²SCAN+rVV10 relaxation of a slab in our DFT code, 4 runs (60 to 132 atoms): 43 to 737 s each on 16 vCPUs (AMD EPYC, Intel Xeon).", "r²SCAN+rVV10 single point of a slab in our DFT code, 3 runs (60 to 132 atoms): 22 to 99 s each on 16 vCPUs (AMD EPYC)."]}